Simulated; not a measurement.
{"material": "R-3m KTbS₂(0001) on I4₁/a BaWO₄(101)", "family": "junctions of semiconductors and insulators", "design": {"substrate": "BaWO4", "film": "KTbS2", "fit": 1}, "method": "One abrupt interface between two stoichiometric slabs in vacuum, at 0 K, with the film strained to the substrate. Indices are on the axes of each space group's standard setting. Each crystal was relaxed beforehand in r²SCAN+rVV10 in VASP. The learned potential PET-MAD ranked its faces and endings, and with D3 chose the arrangement, and but for magnetic metals and some other magnets set the film's thinning and inner displacements and each slab's far face, which DFT holds as they are. r²SCAN+rVV10 in our DFT code (PAW, 480 eV, dipole correction) relaxed up to 6 Å on each side of the interface, and the same atoms of each slab alone, for up to three pairs of endings. The values are those of the pair with the highest work of separation less the cost of its two cuts, which is the potential's less what the bare slabs gain in DFT. Band edges are those of the unstrained bulk crystals in HSE06, plus any spin–orbit shift from r²SCAN in VASP, lined up by the atoms' potentials in each slab's middle, and followed to the interface along any field there.", "check_against_measurements": {"summary": "The valence offsets were compared with published measurements on 103 pairs, whatever face was measured, and the conduction offsets on 40, many of them derived from measured gaps. They were 0.91 and 0.93 eV off (root mean square). Half of the valence offsets were within 0.38 eV, but 19 missed by over 1 eV, and the worst by 3.9 eV. Sorted afterwards, those with a face that is said to be made neutral by a partly filled plane, or with a warning of a field, did no better than predicting no change, and those with a gap of over 6 eV were about 1.2 eV off. The work and the dipole are unchecked. About a fifth of the library was added after this comparison: most of its magnets, ordered alloys and semimetals, every crystal of over 24 atoms, and those with Pr, Nd or a noble gas.", "properties": {"valence offset": {"bar": "missed, with a mean error in a change of 0.92 eV, against a bar of 0.35 and 1.76 for predicting no change", "least_change_taken_as_resolved": "0.95 eV"}, "conduction offset": {"bar": "missed, with a mean error in a change of 0.70 eV, against a bar of 0.35 and 1.42 for predicting no change", "least_change_taken_as_resolved": "0.95 eV"}}}, "known_limit": "Where our DFT code holds a lanthanide's 4f shell in the core, it uses pslibrary's PAW files with an added f projector. That projector was set by agreement with VASP, so a repeat in VASP isn't wholly independent. Our DFT code often warns that a k-mesh, which is shifted off Γ, lacks the crystal's symmetry. For 107 bulk crystals with that warning, the HSE06 gaps were within 0.1 eV of VASP's. Its effect on the slabs is untested.", "warnings": ["The 4f electrons of Tb are held in the core, as for a trivalent atom, by pslibrary's PAW files with an added f projector that was set by agreement with VASP.", "Nothing tests how far the two crystals would react in time, or whether this interface could be grown. Other faces, endings or oxygen contents can give very different values."], "caution": "Some of these results are doubtful; see the notes after them.", "substrate": {"formula": "BaWO4", "space_group": "I4_1/a", "lattice_lengths_A": [5.609, 5.609, 12.56], "face": "(101)", "cells_in_the_ending": 1, "outer_planes_before_relaxing": "BaO, O at 0.5 Å, O at 1.0 Å, WO at 1.4 Å", "on_the_relaxed_bare_face": "each element's outermost atom lies at a depth of 0.0 Å for O, 0.1 Å for Ba and 1.1 Å for W", "hse06_gap_eV": 6.22, "r2scan_rvv10_gap_without_spin_orbit_coupling_eV": 5.19, "spin_orbit_coupling_included": true, "bare_ionisation_energy_eV": 6.63, "bare_electron_affinity_eV": 0.41}, "film": {"formula": "KTbS2", "space_group": "R-3m", "lattice_lengths_A": [4.038, 4.038, 21.829], "face": "(0001)", "cells_in_the_ending": 2, "outer_planes_before_relaxing": "K, S₂ at 2.1 Å", "on_the_relaxed_bare_face": "each element's outermost atom lies at a depth of 0.0 Å for K, 1.8 Å for S and 3.3 Å for Tb", "note": "The lattice lengths are the unstrained crystal's, and the bare levels the strained film's.", "hse06_gap_eV": 3.14, "r2scan_rvv10_gap_without_spin_orbit_coupling_eV": 2.6, "spin_orbit_coupling_included": true, "bare_ionisation_energy_eV": 2.5, "bare_electron_affinity_eV": -0.64}, "fit": "8 cells of KTbS₂(0001) on 3 of BaWO₄(101), with [5-1-40] along [1-3-1], in 115.7 Å² and 240 atoms; the film is strained by +4.2% and −1.7% in the plane and −0.6% along its normal", "values": {"valence_offset_eV": 2.39, "conduction_offset_eV": -0.69, "work_of_separation_J_per_m2": 0.82, "shortest_distance_across_A": 2.53, "interface_dipole_eV": -1.74, "alignment": "straddling (type I), with the lower conduction edge in KTbS₂ and the higher valence edge in KTbS₂"}, "standard_errors": {}, "definitions": {"valence_offset_eV": "The film's valence edge less the substrate's.", "conduction_offset_eV": "The film's conduction edge less the substrate's.", "work_of_separation_J_per_m2": "The energy to part the interface into two relaxed slabs, with the film still strained.", "shortest_distance_across_A": "The shortest distance between an atom of the substrate and one of the film.", "interface_dipole_eV": "How far joining raises the film's levels against the substrate's, from where a common vacuum level puts them."}, "search": ["the learned potential PET-MAD, with D3's dispersion, relaxed 32 placings, and has a work of separation of 0.87 J/m² for this one", "BaWO₄ ends, before relaxing and in one cell of its face, in BaO, O at 0.5 Å, O at 1.0 Å, WO at 1.4 Å", "KTbS₂(0001) is made neutral by a partly filled outer plane, and ends, before relaxing and in 2 cells of its face, in K, S₂ at 2.1 Å", "the potential has no spin, and was given Y in place of Tb"], "other_endings": [], "bonding": "shortest distance across 2.53 Å (K–O, the film's atom first); contacts within 1.17 times their covalent radii and 0.7 Å of both atoms' shortest: K–O 10.4 per nm² at 2.53–2.97 Å, K–W 0.9 per nm² at 3.18 Å, S–Ba 4.3 per nm² at 3.29–3.50 Å", "structure": {"cell_A": [[8.414, 6.878, 0.0], [-8.414, 6.878, 0.0], [0.0, 0.0, 56.0]], "symbols": "Ba O O O W O O W O O O Ba Ba O O O W O O W O O O Ba Ba O O O W O O W O O O Ba Ba O O O W O O W O O O Ba Ba O O O W O O W O O O Ba Ba O O O W O O W O O O Ba Ba O O O W O O W O O O Ba Ba O O O W O O W O O O Ba Ba O O O W O O W O O O Ba Ba O O O W O O W O O O Ba Ba O O O W O O W O O O Ba Ba O O O W O O W O O O Ba K S S Tb Tb S S K K S S Tb Tb S S K K S S Tb Tb S S K K S S Tb Tb S S K K S S Tb Tb S S K K S S Tb Tb S S K K S S Tb Tb S S K K S S Tb Tb S S K K S S Tb Tb S S K K S S Tb Tb S S K K S S Tb Tb S S K K S S Tb Tb S S K", "substrate_atoms": 144, "positions_from_the_learned_potential_A": [[0.08, 8.66, 7.4], [-3.87, 6.6, 7.29], [0.62, 11.16, 7.62], [3.47, 9.98, 8.18], [0.04, 12.64, 8.39], [-1.36, 6.87, 8.66], [1.47, 8.56, 9.59], [2.8, 9.73, 9.8], [-3.53, 5.41, 9.97], [2.1, 11.19, 10.55], [-1.5, 9.12, 10.85], [0.0, 6.86, 11.07], [0.0, 10.91, 12.35], [1.51, 8.66, 12.57], [-7.7, 6.6, 12.86], [-4.89, 5.56, 13.32], [2.8, 8.04, 13.63], [-1.51, 9.24, 13.88], [1.51, 10.84, 14.66], [-5.61, 5.17, 14.91], [2.09, 7.65, 15.22], [-6.33, 6.61, 15.69], [-4.31, 4.55, 15.97], [0.0, 9.18, 16.19], [0.0, 13.19, 17.47], [1.51, 10.95, 17.69], [3.52, 8.88, 17.98], [0.72, 7.84, 18.44], [2.8, 10.33, 18.75], [-4.31, 4.65, 19.0], [-6.9, 6.25, 19.79], [0.0, 7.46, 20.03], [2.09, 9.94, 20.34], [-0.72, 8.9, 20.81], [-4.31, 6.84, 21.09], [0.0, 11.47, 21.31], [2.78, 8.57, 22.58], [-6.87, 6.35, 22.88], [-4.93, 4.25, 23.24], [0.61, 9.98, 23.5], [-5.6, 5.74, 23.97], [1.33, 6.89, 24.21], [-1.48, 8.58, 25.07], [-0.06, 9.67, 25.12], [-6.34, 5.54, 25.58], [-0.52, 11.16, 25.98], [1.2, 8.94, 26.11], [-2.9, 6.88, 26.48], [-5.53, 8.66, 7.4], [7.35, 6.6, 7.29], [3.43, 4.28, 7.62], [-2.14, 9.98, 8.18], [2.85, 5.77, 8.39], [-6.97, 6.87, 8.66], [-4.14, 8.56, 9.59], [-2.81, 9.73, 9.8], [-0.73, 12.29, 9.97], [4.91, 4.32, 10.55], [1.31, 2.25, 10.85], [-5.6, 6.86, 11.07], [2.8, 4.03, 12.35], [-4.1, 8.66, 12.57], [3.52, 6.6, 12.86], [6.33, 5.56, 13.32], [-2.8, 8.04, 13.63], [1.3, 2.37, 13.88], [4.31, 3.97, 14.66], [5.61, 5.17, 14.91], [-3.52, 7.65, 15.22], [4.89, 6.61, 15.69], [-1.51, 11.43, 15.97], [2.8, 2.3, 16.19], [2.8, 6.31, 17.47], [4.31, 4.07, 17.69], [-2.09, 8.88, 17.98], [-4.89, 7.84, 18.44], [-2.8, 10.33, 18.75], [-1.51, 11.53, 19.0], [4.31, 6.25, 19.79], [-5.61, 7.46, 20.03], [-3.52, 9.94, 20.34], [2.09, 2.02, 20.81], [6.9, 6.84, 21.09], [2.8, 4.59, 21.31], [-2.79, 8.58, 22.58], [4.35, 6.33, 22.9], [-2.08, 11.16, 23.3], [3.45, 3.04, 23.48], [5.67, 5.79, 23.97], [-4.29, 6.93, 24.16], [1.35, 1.81, 25.21], [2.81, 2.85, 25.14], [5.05, 5.58, 25.62], [2.37, 4.43, 25.83], [-4.35, 9.05, 26.19], [8.23, 6.89, 26.58], [5.69, 8.66, 7.4], [1.74, 6.6, 7.29], [-2.18, 4.28, 7.62], [0.66, 3.11, 8.18], [-2.76, 5.77, 8.39], [4.25, 6.87, 8.66], [-1.34, 1.68, 9.59], [-0.0, 2.86, 9.8], [2.08, 5.41, 9.97], [-0.7, 4.32, 10.55], [4.11, 9.12, 10.85], [5.61, 6.86, 11.07], [-2.8, 4.03, 12.35], [-1.3, 1.78, 12.57], [-2.09, 6.6, 12.86], [0.72, 5.56, 13.32], [0.0, 1.16, 13.63], [4.1, 9.24, 13.88], [-1.3, 3.97, 14.66], [0.0, 5.17, 14.91], [-0.72, 0.78, 15.22], [-0.72, 6.61, 15.69], [1.3, 4.55, 15.97], [-2.8, 2.3, 16.19], [-2.8, 6.31, 17.47], [-1.3, 4.07, 17.69], [0.72, 2.01, 17.98], [6.33, 7.84, 18.44], [0.0, 3.45, 18.75], [1.3, 4.65, 19.0], [-1.3, 6.25, 19.79], [5.61, 7.46, 20.03], [-0.72, 3.06, 20.34], [4.89, 8.9, 20.81], [1.3, 6.84, 21.09], [-2.8, 4.59, 21.31], [0.05, 1.72, 22.58], [-1.27, 6.32, 22.94], [0.73, 4.25, 23.25], [-2.13, 3.11, 23.44], [0.02, 5.71, 24.0], [7.0, 6.97, 24.15], [4.21, 8.54, 24.98], [-2.89, 2.87, 25.03], [-0.69, 5.39, 25.62], [-3.53, 4.37, 25.75], [-1.67, 2.27, 26.19], [2.85, 6.89, 26.64], [-2.75, 10.44, 48.71], [5.66, 5.88, 46.86], [-0.65, 9.33, 46.89], [-2.75, 8.18, 45.43], [-0.65, 11.66, 45.4], [-2.75, 10.5, 43.95], [-0.65, 7.09, 43.95], [-0.64, 9.4, 41.83], [5.67, 5.96, 41.83], [-0.64, 11.68, 39.69], [-2.75, 8.24, 39.69], [7.77, 7.11, 38.21], [-2.75, 10.55, 38.21], [-0.64, 9.42, 36.74], [5.67, 5.98, 36.74], [-2.75, 8.26, 34.6], [-0.64, 11.7, 34.6], [-2.76, 10.55, 32.41], [7.76, 7.13, 32.53], [5.65, 5.99, 31.0], [-0.62, 9.45, 30.93], [-2.73, 8.3, 29.52], [-0.61, 11.83, 29.53], [-2.76, 10.69, 27.47], [1.46, 10.44, 48.71], [-6.96, 5.88, 46.86], [3.56, 9.33, 46.89], [1.46, 8.18, 45.43], [-4.86, 4.78, 45.4], [1.46, 10.5, 43.95], [3.56, 7.09, 43.95], [3.56, 9.4, 41.83], [-6.96, 5.96, 41.83], [-4.85, 4.8, 39.69], [1.46, 8.24, 39.69], [-4.85, 7.11, 38.21], [1.46, 10.55, 38.21], [3.56, 9.42, 36.74], [-6.96, 5.98, 36.74], [1.46, 8.26, 34.6], [-4.85, 4.82, 34.6], [1.44, 10.6, 32.49], [-4.88, 7.23, 32.51], [-6.97, 6.06, 31.04], [3.57, 9.44, 31.09], [1.55, 8.34, 29.56], [-4.8, 4.98, 29.72], [1.77, 10.85, 27.67], [1.46, 3.56, 48.71], [1.46, 5.88, 46.86], [-4.85, 9.33, 46.89], [1.46, 1.3, 45.43], [3.56, 4.78, 45.4], [1.46, 3.62, 43.95], [-4.85, 7.09, 43.95], [-4.85, 9.4, 41.83], [1.46, 5.96, 41.83], [3.56, 4.8, 39.69], [1.46, 1.37, 39.69], [3.56, 7.11, 38.21], [1.46, 3.67, 38.21], [-4.85, 9.42, 36.74], [1.46, 5.98, 36.74], [1.46, 1.38, 34.6], [3.56, 4.82, 34.6], [1.49, 3.7, 32.47], [3.57, 7.13, 32.53], [1.48, 6.04, 31.01], [-4.89, 9.46, 30.87], [1.35, 1.44, 29.49], [3.52, 4.95, 29.5], [0.47, 3.63, 27.34], [-2.75, 3.56, 48.71], [-2.75, 5.88, 46.86], [-0.65, 2.45, 46.89], [5.66, 8.18, 45.43], [-0.65, 4.78, 45.4], [-2.75, 3.62, 43.95], [7.77, 7.09, 43.95], [-0.64, 2.53, 41.83], [-2.75, 5.96, 41.83], [-0.64, 4.8, 39.69], [5.67, 8.24, 39.69], [-0.64, 7.11, 38.21], [-2.75, 3.67, 38.21], [-0.64, 2.54, 36.74], [-2.75, 5.98, 36.74], [5.67, 8.26, 34.6], [-0.64, 4.82, 34.6], [-2.74, 3.72, 32.56], [-0.61, 7.21, 32.53], [-2.74, 6.09, 31.14], [-0.65, 2.56, 31.08], [5.66, 8.28, 29.64], [-0.67, 4.97, 29.73], [-2.73, 3.76, 28.08]], "relaxed_positions_A": [[0.08, 8.66, 7.4], [-3.87, 6.6, 7.29], [0.62, 11.16, 7.62], [3.47, 9.98, 8.18], [0.04, 12.64, 8.39], [-1.36, 6.87, 8.66], [1.47, 8.56, 9.59], [2.8, 9.73, 9.8], [-3.53, 5.41, 9.97], [2.1, 11.19, 10.55], [-1.5, 9.12, 10.85], [0.0, 6.86, 11.07], [0.0, 10.91, 12.35], [1.51, 8.66, 12.57], [-7.7, 6.6, 12.86], [-4.89, 5.56, 13.32], [2.8, 8.04, 13.63], [-1.51, 9.24, 13.88], [1.51, 10.84, 14.66], [-5.61, 5.17, 14.91], [2.09, 7.65, 15.22], [-6.33, 6.61, 15.69], [-4.31, 4.55, 15.97], [0.0, 9.18, 16.19], [0.0, 13.19, 17.47], [1.51, 10.95, 17.69], [3.52, 8.88, 17.98], [0.72, 7.84, 18.44], [2.8, 10.33, 18.75], [-4.31, 4.65, 19.0], [-6.9, 6.25, 19.79], [0.0, 7.46, 20.03], [2.09, 9.94, 20.34], [-0.72, 8.9, 20.81], [-4.31, 6.84, 21.09], [0.0, 11.47, 21.31], [2.78, 8.56, 22.62], [-6.86, 6.35, 22.85], [-4.94, 4.24, 23.2], [0.6, 9.98, 23.46], [-5.6, 5.73, 23.94], [1.32, 6.89, 24.18], [-1.46, 8.56, 25.06], [-0.06, 9.68, 25.09], [-6.35, 5.51, 25.54], [-0.53, 11.17, 25.94], [1.22, 8.95, 26.06], [-2.91, 6.89, 26.51], [-5.53, 8.66, 7.4], [7.35, 6.6, 7.29], [3.43, 4.28, 7.62], [-2.14, 9.98, 8.18], [2.85, 5.77, 8.39], [-6.97, 6.87, 8.66], [-4.14, 8.56, 9.59], [-2.81, 9.73, 9.8], [-0.73, 12.29, 9.97], [4.91, 4.32, 10.55], [1.31, 2.25, 10.85], [-5.6, 6.86, 11.07], [2.8, 4.03, 12.35], [-4.1, 8.66, 12.57], [3.52, 6.6, 12.86], [6.33, 5.56, 13.32], [-2.8, 8.04, 13.63], [1.3, 2.37, 13.88], [4.31, 3.97, 14.66], [5.61, 5.17, 14.91], [-3.52, 7.65, 15.22], [4.89, 6.61, 15.69], [-1.51, 11.43, 15.97], [2.8, 2.3, 16.19], [2.8, 6.31, 17.47], [4.31, 4.07, 17.69], [-2.09, 8.88, 17.98], [-4.89, 7.84, 18.44], [-2.8, 10.33, 18.75], [-1.51, 11.53, 19.0], [4.31, 6.25, 19.79], [-5.61, 7.46, 20.03], [-3.52, 9.94, 20.34], [2.09, 2.02, 20.81], [6.9, 6.84, 21.09], [2.8, 4.59, 21.31], [-2.78, 8.58, 22.6], [4.36, 6.35, 22.86], [-2.08, 11.16, 23.26], [3.45, 3.05, 23.44], [5.66, 5.79, 23.94], [-4.28, 6.92, 24.15], [1.38, 1.79, 25.17], [2.82, 2.86, 25.11], [5.02, 5.55, 25.58], [2.34, 4.43, 25.78], [-4.33, 9.07, 26.15], [8.24, 6.89, 26.62], [5.69, 8.66, 7.4], [1.74, 6.6, 7.29], [-2.18, 4.28, 7.62], [0.66, 3.11, 8.18], [-2.76, 5.77, 8.39], [4.25, 6.87, 8.66], [-1.34, 1.68, 9.59], [-0.0, 2.86, 9.8], [2.08, 5.41, 9.97], [-0.7, 4.32, 10.55], [4.11, 9.12, 10.85], [5.61, 6.86, 11.07], [-2.8, 4.03, 12.35], [-1.3, 1.78, 12.57], [-2.09, 6.6, 12.86], [0.72, 5.56, 13.32], [0.0, 1.16, 13.63], [4.1, 9.24, 13.88], [-1.3, 3.97, 14.66], [0.0, 5.17, 14.91], [-0.72, 0.78, 15.22], [-0.72, 6.61, 15.69], [1.3, 4.55, 15.97], [-2.8, 2.3, 16.19], [-2.8, 6.31, 17.47], [-1.3, 4.07, 17.69], [0.72, 2.01, 17.98], [6.33, 7.84, 18.44], [0.0, 3.45, 18.75], [1.3, 4.65, 19.0], [-1.3, 6.25, 19.79], [5.61, 7.46, 20.03], [-0.72, 3.06, 20.34], [4.89, 8.9, 20.81], [1.3, 6.84, 21.09], [-2.8, 4.59, 21.31], [0.06, 1.71, 22.61], [-1.27, 6.32, 22.89], [0.72, 4.25, 23.2], [-2.13, 3.11, 23.42], [0.02, 5.7, 23.97], [6.99, 6.97, 24.14], [4.23, 8.52, 24.97], [-2.87, 2.86, 25.01], [-0.7, 5.37, 25.57], [-3.53, 4.36, 25.71], [-1.64, 2.28, 26.16], [2.83, 6.88, 26.67], [-2.75, 10.44, 48.72], [5.67, 5.88, 46.87], [-0.64, 9.34, 46.9], [-2.75, 8.18, 45.44], [-0.65, 11.66, 45.41], [-2.75, 10.5, 43.96], [-0.64, 7.1, 43.96], [-0.64, 9.41, 41.84], [5.67, 5.97, 41.84], [-0.64, 11.69, 39.7], [-2.75, 8.25, 39.7], [7.77, 7.11, 38.22], [-2.75, 10.55, 38.22], [-0.64, 9.42, 36.75], [5.67, 5.98, 36.75], [-2.75, 8.26, 34.61], [-0.64, 11.7, 34.61], [-2.76, 10.54, 32.38], [7.75, 7.14, 32.49], [5.65, 6.0, 30.98], [-0.62, 9.46, 30.91], [-2.72, 8.31, 29.47], [-0.61, 11.84, 29.47], [-2.76, 10.7, 27.46], [1.46, 10.44, 48.72], [-6.95, 5.88, 46.87], [3.56, 9.34, 46.9], [1.46, 8.18, 45.44], [-4.85, 4.78, 45.41], [1.46, 10.5, 43.96], [3.56, 7.1, 43.96], [3.56, 9.41, 41.84], [-6.95, 5.97, 41.84], [-4.85, 4.81, 39.7], [1.46, 8.25, 39.7], [-4.85, 7.11, 38.22], [1.46, 10.55, 38.22], [3.56, 9.42, 36.75], [-6.95, 5.98, 36.75], [1.46, 8.26, 34.61], [-4.85, 4.82, 34.61], [1.44, 10.6, 32.45], [-4.89, 7.23, 32.48], [-6.97, 6.07, 31.02], [3.57, 9.45, 31.06], [1.55, 8.34, 29.51], [-4.8, 5.0, 29.67], [1.75, 10.84, 27.66], [1.46, 3.57, 48.72], [1.46, 5.88, 46.87], [-4.85, 9.34, 46.9], [1.46, 1.3, 45.44], [3.56, 4.78, 45.41], [1.46, 3.62, 43.96], [-4.85, 7.1, 43.96], [-4.85, 9.41, 41.84], [1.46, 5.97, 41.84], [3.56, 4.81, 39.7], [1.46, 1.37, 39.7], [3.56, 7.11, 38.22], [1.46, 3.68, 38.22], [-4.85, 9.42, 36.75], [1.46, 5.98, 36.75], [1.46, 1.38, 34.61], [3.56, 4.82, 34.61], [1.49, 3.69, 32.43], [3.58, 7.13, 32.5], [1.48, 6.05, 31.0], [-4.89, 9.47, 30.85], [1.35, 1.45, 29.43], [3.51, 4.96, 29.44], [0.47, 3.63, 27.32], [-2.75, 3.57, 48.72], [-2.75, 5.88, 46.87], [-0.64, 2.46, 46.9], [5.66, 8.18, 45.44], [-0.65, 4.78, 45.41], [-2.75, 3.62, 43.96], [7.77, 7.1, 43.96], [-0.64, 2.53, 41.84], [-2.75, 5.97, 41.84], [-0.64, 4.81, 39.7], [5.67, 8.25, 39.7], [-0.64, 7.11, 38.22], [-2.75, 3.68, 38.22], [-0.64, 2.54, 36.75], [-2.75, 5.98, 36.75], [5.67, 8.26, 34.61], [-0.64, 4.82, 34.61], [-2.74, 3.72, 32.52], [-0.61, 7.22, 32.5], [-2.74, 6.11, 31.13], [-0.65, 2.57, 31.05], [5.65, 8.28, 29.57], [-0.67, 5.0, 29.68], [-2.73, 3.78, 28.05]], "largest_force_eV_per_A": 0.073}, "notes_on_the_results": {"warnings": ["KTbS₂'s bare levels, and so the dipole, are those of its partly filled plane, and may be far from a real surface's. So may the line-up, where the crystals hardly bond."]}, "run_times": ["structure search with the learned potential PET-MAD and D3 (240 atoms): 527 s on 16 vCPUs (AMD EPYC).", "r²SCAN+rVV10 potentials and edges of a bulk crystal in our DFT code, 2 runs (4 to 12 atoms): 4 to 6 s each on 16 vCPUs (AMD EPYC).", "HSE06 band edges of a bulk crystal in our DFT code (12 atoms): 25 s on 16 vCPUs (Intel Xeon).", "HSE06 band edges of a bulk crystal in our DFT code (4 atoms): 38 s on 16 vCPUs (Intel Xeon).", "r²SCAN+rVV10 relaxation of a slab in our DFT code, 3 runs (96 to 240 atoms): 80 to 1,100 s each on 16 vCPUs (AMD EPYC).", "r²SCAN+rVV10 single point of a slab in our DFT code, 3 runs (96 to 240 atoms): 70 to 232 s each on 16 vCPUs (AMD EPYC, Intel Xeon)."]}